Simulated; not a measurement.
{"material": "R-3 MgPdF₆(01-12) on P3₁21 AlPO₄(10-10)", "family": "junctions of semiconductors and insulators", "design": {"substrate": "AlPO4", "film": "MgPdF6", "fit": 1}, "method": "One abrupt interface between two stoichiometric slabs in vacuum, at 0 K, with the film strained to the substrate. Indices are on the axes of each space group's standard setting. Each crystal was relaxed beforehand in r²SCAN+rVV10 in VASP. The learned potential PET-MAD ranked its faces and endings, and with D3 chose the arrangement, and but for magnetic metals and some other magnets set the film's thinning and inner displacements and each slab's far face, which DFT holds as they are. r²SCAN+rVV10 in our DFT code (PAW, 480 eV, dipole correction) relaxed up to 6 Å on each side of the interface, and the same atoms of each slab alone, for up to three pairs of endings. The values are those of the pair with the highest work of separation less the cost of its two cuts, which is the potential's less what the bare slabs gain in DFT. That pair's bare substrate is then looked up in a table, made once beforehand, of the slabs that this library's calculations relaxed for the same cut of that face. The lowest in the same cell and on the same k-mesh is taken, unless one on another mesh, or in a smaller cell that tiles this one, is clearly lower. Any with more paired anions is passed over. The table's slab is run as it stands, in this cell and on this k-mesh, and here it's 0.25 J/m² lower than the search's own. So the work of separation, the substrate's bare levels and the dipole are that slab's. The bare film is the search's own, and may not be its lowest. The field that carries the joined cell's band edges to the interface is still fitted with the search's own slab. Band edges are those of the unstrained bulk crystals in HSE06, plus any spin–orbit shift, lined up by the atoms' potentials in each slab's middle, and followed to the interface along any field there. The spin–orbit shifts of MgPdF₆ are from r²SCAN in VASP.", "check_against_measurements": {"summary": "The valence offsets were compared with published measurements on 103 pairs, whatever face was measured, and the conduction offsets on 40, many of them derived from measured gaps. They were 0.91 and 0.93 eV off (root mean square). Half of the valence offsets were within 0.38 eV, but 19 missed by over 1 eV, and the worst by 3.9 eV. Sorted afterwards, those with a face that is said to be made neutral by a partly filled plane, or with a warning of a field, did no better than predicting no change, and those with a gap of over 6 eV were about 1.2 eV off. The work and the dipole are unchecked. About a fifth of the library was added after this comparison: most of its magnets, ordered alloys and semimetals, every crystal of over 24 atoms, and those with Pr, Nd or a noble gas.", "properties": {"valence offset": {"bar": "missed, with a mean error in a change of 0.92 eV, against a bar of 0.35 and 1.76 for predicting no change", "least_change_taken_as_resolved": "0.95 eV"}, "conduction offset": {"bar": "missed, with a mean error in a change of 0.70 eV, against a bar of 0.35 and 1.42 for predicting no change", "least_change_taken_as_resolved": "0.95 eV"}}}, "known_limit": "Our DFT code often warns that a k-mesh, which is shifted off Γ, lacks the crystal's symmetry. For 107 bulk crystals with that warning, the HSE06 gaps were within 0.1 eV of VASP's. Its effect on the slabs is untested.", "warnings": ["Nothing tests how far the two crystals would react in time, or whether this interface could be grown. Other faces, endings or oxygen contents can give very different values."], "caution": "Some of these results are doubtful; see the notes after them.", "substrate": {"formula": "AlPO4", "space_group": "P3_121", "lattice_lengths_A": [4.892, 4.892, 10.883], "face": "(10-10)", "cells_in_the_ending": 1, "outer_planes_before_relaxing": "O, PO at 1.2 Å, AlO at 1.8 Å, O₂ at 2.4 Å", "on_the_relaxed_bare_face": "each element's outermost atom lies at a depth of 0.0 Å for O, 0.9 Å for P and 1.4 Å for Al", "hse06_gap_eV": 7.84, "r2scan_rvv10_gap_without_spin_orbit_coupling_eV": 6.56, "spin_orbit_coupling_included": false, "bare_ionisation_energy_eV": 10.09, "bare_electron_affinity_eV": 2.25}, "film": {"formula": "MgPdF6", "space_group": "R-3", "lattice_lengths_A": [4.859, 4.859, 13.521], "face": "(01-12)", "cells_in_the_ending": 1, "outer_planes_before_relaxing": "F, F₂ at 1.2 Å, MgPd at 1.8 Å, F₂ at 2.3 Å (the cut goes through a plane of F₂, and leaves it partly filled, with F)", "on_the_relaxed_bare_face": "each element's outermost atom lies at a depth of 0.0 Å for F, 1.7 Å for Pd and 1.9 Å for Mg", "note": "The lattice lengths are the unstrained crystal's, and the bare levels the strained film's.", "hse06_gap_eV": 4.24, "r2scan_rvv10_gap_without_spin_orbit_coupling_eV": 2.47, "spin_orbit_coupling_included": true, "bare_ionisation_energy_eV": 10.94, "bare_electron_affinity_eV": 6.7}, "fit": "2 cells of MgPdF₆(01-12) on 1 of AlPO₄(10-10), with [2-1-10] along [1-210], in 53.2 Å² and 186 atoms; the film is strained by +2.5% and +0.7% in the plane and −0.2% along its normal", "values": {"valence_offset_eV": 0.23, "conduction_offset_eV": -3.37, "work_of_separation_J_per_m2": 0.57, "shortest_distance_across_A": 1.76, "interface_dipole_eV": 1.08, "alignment": "straddling (type I), with the lower conduction edge in MgPdF₆ and the higher valence edge in MgPdF₆"}, "standard_errors": {"valence_offset_eV": 0.06, "conduction_offset_eV": 0.06, "interface_dipole_eV": 0.06}, "definitions": {"valence_offset_eV": "The film's valence edge less the substrate's.", "conduction_offset_eV": "The film's conduction edge less the substrate's.", "work_of_separation_J_per_m2": "The energy to part the interface into two relaxed slabs, with the film still strained.", "shortest_distance_across_A": "The shortest distance between an atom of the substrate and one of the film.", "interface_dipole_eV": "How far joining raises the film's levels against the substrate's, from where a common vacuum level puts them.", "standard_errors": "Rough allowances for tied endings, a field in a slab, charge in r²SCAN's bands or a semimetal's gap on the k-mesh. They aren't statistical, and leave out the method's own error."}, "search": ["the learned potential PET-MAD, with D3's dispersion, relaxed 32 placings, and has a work of separation of 0.85 J/m² for this one, against its own bare slabs", "AlPO₄ ends, before relaxing and in one cell of its face, in O, PO at 1.2 Å, AlO at 1.8 Å, O₂ at 2.4 Å", "MgPdF₆ ends, before relaxing and in one cell of its face, in F, F₂ at 1.2 Å, MgPd at 1.8 Å, F₂ at 2.3 Å (the cut goes through a plane of F₂, and leaves it partly filled, with F)"], "other_endings": [], "bonding": "shortest distance across 1.76 Å (F–Al, the film's atom first); contacts within 1.17 times their covalent radii and 0.7 Å of both atoms' shortest: F–Al 1.9 per nm² at 1.76 Å, Mg–O 1.9 per nm² at 1.94 Å", "structure": {"cell_A": [[4.892, 0.0, 0.0], [0.0, 10.883, 0.0], [0.0, 0.0, 60.48]], "symbols": "O O P Al O O O O Al P O O O O O O P Al Al P O O O O O O Al P O O O O O O P Al Al P O O O O O O Al P O O O O O O P Al Al P O O O O O O Al P O O O O O O P Al Al P O O O O O O Al P O O O O Al P O O F F F Mg Pd F F F F F F Mg Pd F F F F F F Mg Pd F F F F F F Mg Pd F F F F F F Mg Pd F F F F F F Mg Pd F F F F F F Mg Pd F F F F F F Mg Pd F F F F F F Mg Pd F F F F F F Mg Pd F F F F F F Mg Pd F F F F F F Mg Pd F F F", "substrate_atoms": 90, "positions_from_the_learned_potential_A": [[4.5, 2.46, 7.45], [2.45, 1.32, 8.49], [3.93, 1.81, 8.62], [1.43, 0.25, 9.29], [4.66, 0.5, 9.12], [3.94, 2.71, 9.92], [3.71, 8.45, 9.83], [1.91, 10.12, 10.55], [3.44, 2.73, 11.52], [2.85, 8.9, 10.91], [1.88, 7.85, 11.5], [1.77, 2.13, 11.69], [3.64, 9.49, 12.16], [3.63, 4.21, 12.34], [4.44, 1.39, 12.64], [4.46, 6.53, 12.74], [1.08, 1.71, 12.99], [1.15, 7.26, 12.92], [3.46, 10.72, 13.3], [3.58, 5.42, 13.29], [1.81, 0.49, 13.55], [2.15, 5.9, 13.48], [1.1, 2.86, 13.98], [1.08, 8.54, 14.14], [4.1, 4.93, 14.65], [4.2, 10.21, 14.78], [0.19, 3.63, 15.26], [0.19, 9.07, 15.26], [4.2, 7.92, 15.75], [4.1, 2.33, 15.88], [1.08, 9.58, 16.39], [1.15, 4.3, 16.54], [2.15, 1.3, 17.01], [1.99, 6.59, 17.02], [3.57, 1.81, 17.22], [3.57, 7.26, 17.22], [1.13, 0.0, 17.55], [1.13, 5.44, 17.55], [4.43, 0.67, 17.74], [4.6, 5.95, 17.76], [3.6, 2.96, 18.23], [3.53, 8.56, 18.38], [1.66, 4.93, 18.88], [1.75, 10.21, 19.02], [2.63, 3.63, 19.5], [2.64, 9.07, 19.5], [1.75, 7.92, 19.98], [1.66, 2.33, 20.12], [3.53, 9.58, 20.63], [3.6, 4.3, 20.78], [4.6, 1.3, 21.24], [4.43, 6.59, 21.26], [1.13, 1.81, 21.45], [1.13, 7.26, 21.46], [3.57, 0.0, 21.78], [3.57, 5.44, 21.78], [1.99, 0.67, 21.98], [2.15, 5.95, 21.99], [1.15, 2.96, 22.46], [1.08, 8.56, 22.61], [4.1, 4.93, 23.12], [4.2, 10.21, 23.26], [0.19, 3.63, 23.74], [0.19, 9.07, 23.74], [4.2, 7.92, 24.22], [4.1, 2.33, 24.35], [1.08, 9.6, 24.86], [1.13, 4.41, 24.97], [2.15, 1.37, 25.5], [1.84, 6.75, 25.47], [3.59, 1.82, 25.71], [3.48, 7.4, 25.74], [1.17, 0.0, 26.08], [1.11, 5.52, 26.0], [4.46, 0.69, 26.21], [4.47, 5.84, 26.35], [3.67, 3.0, 26.68], [3.61, 8.63, 26.87], [1.81, 5.06, 27.27], [1.98, 10.4, 27.49], [3.46, 4.48, 27.5], [2.87, 9.29, 28.12], [1.86, 8.2, 28.56], [3.81, 9.76, 29.14], [3.89, 4.44, 29.13], [4.55, 6.77, 29.4], [1.23, 7.32, 29.88], [3.8, 5.63, 30.13], [2.32, 6.02, 30.22], [4.45, 5.32, 31.43], [4.59, 2.37, 53.03], [2.39, 3.27, 51.8], [3.01, 0.56, 51.81], [1.55, 4.89, 51.09], [3.91, 2.19, 51.3], [4.8, 3.84, 50.81], [0.54, 1.12, 50.83], [3.22, 2.0, 49.47], [2.27, 4.74, 49.33], [4.87, 0.11, 48.16], [0.65, 2.89, 48.13], [3.93, 1.82, 47.64], [1.5, 4.53, 47.59], [2.35, 0.72, 47.08], [3.05, 3.54, 47.07], [0.76, 4.31, 45.84], [4.67, 1.58, 45.79], [2.38, 2.36, 44.57], [3.09, 5.17, 44.54], [1.49, 4.09, 44.03], [3.94, 1.37, 44.03], [4.79, 3.0, 43.52], [0.6, 0.38, 43.5], [3.2, 1.15, 42.28], [2.22, 3.86, 42.23], [4.83, 4.64, 41.0], [0.64, 2.01, 40.98], [3.94, 0.93, 40.47], [1.49, 3.65, 40.47], [2.35, 5.28, 39.96], [3.05, 2.66, 39.94], [0.76, 3.43, 38.71], [4.67, 0.7, 38.66], [2.38, 1.48, 37.44], [3.09, 4.28, 37.42], [1.49, 3.2, 36.89], [3.93, 0.48, 36.91], [4.78, 2.12, 36.38], [0.58, 4.91, 36.35], [3.16, 0.26, 35.17], [2.23, 2.97, 35.09], [4.84, 3.76, 33.86], [0.69, 1.09, 33.74], [3.91, 0.18, 33.4], [1.5, 2.79, 33.29], [2.3, 4.46, 32.85], [3.07, 1.8, 32.73], [0.82, 2.58, 31.56], [4.59, 7.81, 53.03], [2.39, 8.71, 51.8], [3.01, 6.0, 51.81], [1.55, 10.33, 51.09], [3.91, 7.64, 51.3], [4.8, 9.28, 50.81], [0.54, 6.56, 50.83], [3.22, 7.44, 49.47], [2.27, 10.18, 49.33], [4.87, 5.56, 48.16], [0.65, 8.33, 48.13], [3.93, 7.26, 47.64], [1.5, 9.97, 47.59], [2.35, 6.16, 47.08], [3.05, 8.98, 47.07], [0.76, 9.76, 45.84], [4.67, 7.02, 45.79], [2.38, 7.8, 44.57], [3.09, 10.61, 44.54], [1.49, 9.53, 44.03], [3.94, 6.81, 44.03], [4.79, 8.44, 43.52], [0.6, 5.82, 43.5], [3.2, 6.59, 42.28], [2.22, 9.3, 42.23], [4.83, 10.08, 41.0], [0.64, 7.45, 40.98], [3.94, 6.37, 40.47], [1.49, 9.09, 40.47], [2.35, 10.72, 39.96], [3.05, 8.1, 39.94], [0.76, 8.87, 38.71], [4.67, 6.14, 38.66], [2.38, 6.92, 37.44], [3.09, 9.73, 37.42], [1.48, 8.64, 36.91], [3.94, 5.92, 36.9], [4.78, 7.57, 36.37], [0.56, 10.33, 36.34], [3.23, 5.73, 35.13], [2.22, 8.48, 35.02], [0.0, 9.36, 33.64], [0.68, 6.69, 33.76], [3.98, 5.47, 33.32], [1.57, 8.31, 33.25], [2.47, 9.93, 32.69], [3.09, 7.26, 32.78], [0.95, 8.21, 31.36]], "relaxed_positions_A": [[4.5, 2.46, 7.45], [2.45, 1.32, 8.49], [3.93, 1.81, 8.62], [1.43, 0.25, 9.29], [4.66, 0.5, 9.12], [3.94, 2.71, 9.92], [3.71, 8.45, 9.83], [1.91, 10.12, 10.55], [3.44, 2.73, 11.52], [2.85, 8.9, 10.91], [1.88, 7.85, 11.5], [1.77, 2.13, 11.69], [3.64, 9.49, 12.16], [3.63, 4.21, 12.34], [4.44, 1.39, 12.64], [4.46, 6.53, 12.74], [1.08, 1.71, 12.99], [1.15, 7.26, 12.92], [3.46, 10.72, 13.3], [3.58, 5.42, 13.29], [1.81, 0.49, 13.55], [2.15, 5.9, 13.48], [1.1, 2.86, 13.98], [1.08, 8.54, 14.14], [4.1, 4.93, 14.65], [4.2, 10.21, 14.78], [0.19, 3.63, 15.26], [0.19, 9.07, 15.26], [4.2, 7.92, 15.75], [4.1, 2.33, 15.88], [1.08, 9.58, 16.39], [1.15, 4.3, 16.54], [2.15, 1.3, 17.01], [1.99, 6.59, 17.02], [3.57, 1.81, 17.22], [3.57, 7.26, 17.22], [1.13, 0.0, 17.55], [1.13, 5.44, 17.55], [4.43, 0.67, 17.74], [4.6, 5.95, 17.76], [3.6, 2.96, 18.23], [3.53, 8.56, 18.38], [1.66, 4.93, 18.88], [1.75, 10.21, 19.02], [2.63, 3.63, 19.5], [2.64, 9.07, 19.5], [1.75, 7.92, 19.98], [1.66, 2.33, 20.12], [3.53, 9.58, 20.63], [3.6, 4.3, 20.78], [4.6, 1.3, 21.24], [4.43, 6.59, 21.26], [1.13, 1.81, 21.45], [1.13, 7.26, 21.46], [3.57, 0.0, 21.78], [3.57, 5.44, 21.78], [1.99, 0.67, 21.98], [2.15, 5.95, 21.99], [1.15, 2.96, 22.46], [1.08, 8.56, 22.61], [4.1, 4.93, 23.12], [4.2, 10.21, 23.26], [0.19, 3.63, 23.74], [0.19, 9.07, 23.74], [4.2, 7.92, 24.22], [4.1, 2.33, 24.35], [1.08, 9.6, 24.86], [1.13, 4.41, 24.98], [2.15, 1.37, 25.5], [1.83, 6.76, 25.48], [3.58, 1.82, 25.71], [3.48, 7.41, 25.73], [1.17, 0.0, 26.09], [1.1, 5.53, 26.0], [4.46, 0.69, 26.22], [4.45, 5.84, 26.35], [3.66, 3.02, 26.67], [3.63, 8.66, 26.86], [1.79, 5.06, 27.28], [1.96, 10.38, 27.5], [3.45, 4.49, 27.49], [2.87, 9.28, 28.11], [1.88, 8.15, 28.51], [3.78, 9.74, 29.16], [3.87, 4.44, 29.13], [4.56, 6.77, 29.38], [1.24, 7.32, 29.86], [3.81, 5.64, 30.13], [2.33, 6.04, 30.26], [4.47, 5.33, 31.42], [4.6, 2.38, 53.01], [2.4, 3.27, 51.78], [3.02, 0.57, 51.79], [1.56, 4.9, 51.08], [3.92, 2.2, 51.28], [4.81, 3.84, 50.79], [0.55, 1.13, 50.81], [3.22, 2.01, 49.45], [2.28, 4.74, 49.31], [4.88, 0.12, 48.14], [0.66, 2.9, 48.11], [3.94, 1.82, 47.62], [1.51, 4.54, 47.57], [2.35, 0.73, 47.06], [3.06, 3.55, 47.05], [0.77, 4.32, 45.82], [4.68, 1.59, 45.77], [2.39, 2.37, 44.55], [3.1, 5.17, 44.53], [1.5, 4.1, 44.01], [3.94, 1.37, 44.01], [4.8, 3.01, 43.5], [0.61, 0.38, 43.49], [3.21, 1.16, 42.26], [2.23, 3.87, 42.21], [4.84, 4.65, 40.98], [0.65, 2.01, 40.96], [3.94, 0.93, 40.45], [1.5, 3.65, 40.45], [2.35, 5.29, 39.94], [3.06, 2.66, 39.92], [0.77, 3.44, 38.69], [4.68, 0.71, 38.64], [2.39, 1.49, 37.42], [3.1, 4.29, 37.4], [1.5, 3.21, 36.86], [3.94, 0.49, 36.9], [4.78, 2.12, 36.37], [0.59, 4.93, 36.35], [3.18, 0.27, 35.16], [2.24, 2.98, 35.08], [4.85, 3.76, 33.87], [0.69, 1.09, 33.75], [3.92, 0.18, 33.38], [1.5, 2.78, 33.28], [2.3, 4.45, 32.84], [3.06, 1.79, 32.72], [0.8, 2.57, 31.57], [4.6, 7.82, 53.01], [2.4, 8.71, 51.78], [3.02, 6.01, 51.79], [1.56, 10.34, 51.08], [3.92, 7.64, 51.28], [4.81, 9.28, 50.79], [0.55, 6.57, 50.81], [3.22, 7.45, 49.45], [2.28, 10.18, 49.31], [4.88, 5.56, 48.14], [0.66, 8.34, 48.11], [3.94, 7.26, 47.62], [1.51, 9.98, 47.57], [2.35, 6.17, 47.06], [3.06, 8.99, 47.05], [0.77, 9.76, 45.82], [4.68, 7.03, 45.77], [2.39, 7.81, 44.55], [3.1, 10.62, 44.53], [1.5, 9.54, 44.01], [3.94, 6.82, 44.01], [4.8, 8.45, 43.5], [0.61, 5.83, 43.49], [3.21, 6.6, 42.26], [2.23, 9.31, 42.21], [4.84, 10.09, 40.98], [0.65, 7.45, 40.96], [3.94, 6.38, 40.45], [1.5, 9.09, 40.45], [2.35, 10.73, 39.94], [3.06, 8.11, 39.92], [0.77, 8.88, 38.69], [4.68, 6.15, 38.64], [2.39, 6.93, 37.42], [3.1, 9.73, 37.4], [1.49, 8.65, 36.88], [3.94, 5.93, 36.89], [4.78, 7.58, 36.37], [0.57, 10.35, 36.34], [3.24, 5.74, 35.12], [2.2, 8.48, 35.01], [0.0, 9.35, 33.63], [0.67, 6.69, 33.73], [3.98, 5.45, 33.3], [1.56, 8.3, 33.23], [2.46, 9.92, 32.69], [3.09, 7.26, 32.78], [0.95, 8.22, 31.34]], "largest_force_eV_per_A": 0.053}, "notes_on_the_results": {"warnings": ["The slab of AlPO₄ carries a field, by which its levels are put 0.41 eV higher at the interface than in its middle. The values are less sure for that.", "MgPdF₆'s bare levels, and so the dipole, are those of its partly filled plane, and may be far from a real surface's. So may the line-up, where the crystals hardly bond.", "The joined cell has rearranged, moving an atom of Al in AlPO₄ by 1.3 Å, and another search could end elsewhere.", "Alone, the slab of AlPO₄ has rearranged, moving an atom of O by 1.8 Å. Its bare levels are that slab's, and the work is measured against it.", "The method joins the film to the table's slab again only where under 0.5 J/m² of work is left, so this joined cell is the search's own, and may not be the lowest. A lower one would have a higher work, and could have another line-up and dipole.", "The comparison with measurements had each search's own bare slabs and joined cell, so it doesn't test a work that is found this way."]}, "run_times": ["structure search with the learned potential PET-MAD and D3 (186 atoms): 788 s on 16 vCPUs (AMD EPYC).", "r²SCAN+rVV10 potentials and edges of a bulk crystal in our DFT code, 2 runs (8 to 18 atoms): 5 to 14 s each on 16 vCPUs (AMD EPYC, Intel Xeon).", "HSE06 band edges of a bulk crystal in our DFT code, 2 runs (8 to 18 atoms): 13 to 21 s each on 16 vCPUs (AMD EPYC, Intel Xeon).", "r²SCAN+rVV10 relaxation of a slab in our DFT code, 3 runs (90 to 186 atoms): 67 to 743 s each on 16 vCPUs (AMD EPYC).", "r²SCAN+rVV10 single point of a slab in our DFT code, 3 runs (90 to 186 atoms): 25 to 144 s each on 16 vCPUs (AMD EPYC).", "r²SCAN+rVV10 single point of the table's slab in our DFT code (90 atoms): 31 s on 16 vCPUs (AMD EPYC).", "HSE06 band edges of AlPO₄, at listed points and over the zone, in our DFT code (18 atoms): 22 s on 16 vCPUs (AMD EPYC).", "HSE06 band edges of MgPdF₆, at listed points and over the zone, in our DFT code (8 atoms): 15 s on 16 vCPUs (AMD EPYC)."]}